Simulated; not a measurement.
{"formula": "CsAgMnSe2", "space_group": "I-4m2", "property": "magnetic ground state among collinear orders", "method": {"name": "r²SCAN+rVV10", "program": "dft", "known_error": "On insulators without a U in our tests, it told rightly whether a magnet has a net moment or is an antiferromagnet in 124 of 135, missed measured ordered moments by 0.4 μB on average, and gave an order to 9 of 22 that really have none. Its competing phases and elements may have used any of our builds. Put on one zero, their energies agreed within 0.13 meV per atom in nine of ten, but about one magnetic run in fifty ended in another state."}, "notes": ["The moments are spins alone, and a site's is that within a sphere whose radius is about 0.4 of its atom's shortest bond.", "Without a U, the gap in r²SCAN+rVV10 of a compound with moments on an open d shell can be several times too narrow."], "caution": "Some of these results are doubtful; see the notes after them.", "structure": {"cell": {"a": 4.29, "c": 14.689}, "sites": [["Cs", "2a", 0, 0, 0], ["Ag", "2c", 0, 0.5, 0.25], ["Mn", "2d", 0, 0.5, 0.75], ["Se", "4e", 0, 0, 0.3549]], "relaxed_in": "r²SCAN+rVV10", "starting_structure": "a guess, made by putting other elements into another crystal's structure, and relaxing or resizing it with learned potentials"}, "values": {"magnetic_order": "antiferromagnetic", "kind_of_order_is_decided_in_this_method": true, "net_moment_μB_per_formula_unit": 0.0, "site_moments_μB": {"Mn": [4.29, -4.29]}, "list_of_orders": [{"order": "the ground state's order (spins opposed in all of the Mn–Mn pairs at 4.30 Å and half at 7.95 Å)", "energy_meV_per_magnetic_atom": -69}, {"order": "spins opposed in half of the Mn–Mn pairs at 4.30 Å and half at 7.95 Å", "energy_meV_per_magnetic_atom": -36}, {"order": "spins opposed in none of the Mn–Mn pairs at 4.30 Å and all at 7.95 Å", "energy_meV_per_magnetic_atom": -1.8}, {"order": "parallel spins", "energy_meV_per_magnetic_atom": 0}]}, "ground_state": {"method": "r²SCAN+rVV10", "program": "dft", "energy_above_hull_meV_per_atom": 11}, "notes_on_the_results": {"notes": ["By their coarse meshes of k-points, the list's energies can be several meV off.", "Spins are opposed in all of the Mn–Mn pairs at 4.29 Å and in none at 6.07 Å. The spins form alternating (110) layers, 3.0 Å apart.", "This is the lowest state found from four collinear starts. The list's distances and energies, per Mn, are from rougher runs with fewer k-points, on the structure relaxed from parallel spins. With the two compared states relaxed and with the full k-points, this state lies 71 meV per Mn below parallel spins."]}}